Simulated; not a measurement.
{"formula": "FrCdAuS2", "space_group": "Cmme", "property": "effective masses", "method": {"name": "r²SCAN+rVV10 without spin–orbit coupling or phonons, as the bare bands' conductivity masses, averaged over each edge's carriers at 300 K", "program": "The DFT code and BoltzTraP2 26.3.1", "known_error": "In our tests against HSE06 with spin–orbit coupling, r²SCAN's mean masses were 8% off for the electrons of 12 semiconductors and 13% off for the holes of nine, which were mostly too light."}, "notes": ["A carrier's mass is the harmonic mean over directions.", "The distance to the next band is the least at one k-point, among the states within 0.1 eV of the edge.", "Spin–orbit coupling on its heavy atoms can change the masses markedly.", "Coordinates of k are in the reciprocal axes of the conventional cell.", "The remaining notes are on the crystal's structure and ground state.", "Nearly all the compounds of Fr from which the hull is built are copies of like elements' compounds, so a missing competing phase is likelier than usual.", "The gap in r²SCAN+rVV10 is typically 20 to 30% too narrow, by our tests."], "values": {"electron_mass_mₑ": 0.45, "electron_masses_by_direction_mₑ": {"along b": 0.3, "along a": 0.39, "along c": 1.3}, "electron_density_of_states_mass_mₑ": 0.65, "effective_density_of_conduction_states_at_300_K_per_cm3": 1.3e+19, "conduction_bottom_at": "Γ", "distance_to_the_next_conduction_band_eV": 0.27, "hole_mass_mₑ": 0.85, "hole_masses_by_direction_mₑ": {"along a": 0.6, "along b": 0.85, "along c": 1.5}, "hole_density_of_states_mass_mₑ": 0.93, "effective_density_of_valence_states_at_300_K_per_cm3": 2.3e+19, "valence_top_at": "zone-boundary point k = (0, 0, 0.5)", "distance_to_the_next_valence_band_eV": 0.14}, "structure": {"cell": {"a": 6.554, "b": 14.042, "c": 6.149}, "sites": [["Fr", "4g", 0, 0.25, 0.271], ["Cd", "4a", 0.25, 0, 0], ["Au", "4d", 0, 0, 0.5], ["S", "8m", 0, 0.1076, 0.7869]], "relaxed_in": "r²SCAN+rVV10", "starting_structure": "a guess, made by putting other elements into another crystal's structure, with its cell estimated from like compounds, by learned potentials and a fit to DFT's volumes"}, "ground_state": {"method": "r²SCAN+rVV10", "program": "dft", "energy_above_hull_meV_per_atom": 0, "magnetic_order": "none"}, "run_times": {"this_property": ["r²SCAN+rVV10 single point with band energies, 2 runs (10 atoms, 36 k-points): 28 s (bands at 1 k-point) and 46 s (bands at 42 k-points) on 4 vCPUs (Intel Xeon).", "r²SCAN+rVV10 single point with band energies, 5 runs (10 atoms, 36 k-points): from 28 s (bands at 128 k-points) to 44 s (bands at 250 k-points) on 16 vCPUs (Intel Xeon), summing to 2.8 min.", "BoltzTraP2, band interpolation and Boltzmann transport (10 atoms, 5 bands, 594 irreducible k-points): 17 s on 4 vCPUs (AMD EPYC).", "Together these used 50 vCPU-minutes."]}}